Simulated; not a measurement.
{"formula": "KAtO3", "space_group": "R3m", "property": "relaxed structure and formation energy", "method": {"name": "r²SCAN", "program": "our DFT code", "known_error": "On oxides and halides in our tests, it missed measured formation enthalpies by 0.07 eV per atom and volumes by 1% on average."}, "notes": ["A learned potential took the relaxation's first steps, and DFT finished it. No distortion of lower symmetry was looked for, except any that an order of spins or orbitals brings, so the crystal may be unstable against one.", "The values with spin–orbit coupling rest on a further run, with no atom moved. All the others leave it out. In our tests on six compounds, our DFT code and VASP differed by 0.01 eV per atom on average in the coupling's effect on the formation energy.", "The hull is built from a list of measured and predicted phases of these elements, in the same method. Most of those were relaxed by a learned potential and then loosely by DFT, which in a few left the potential's cell as it was.", "The formation energy is relative to bcc K, solid At₂ (a calculated form, as the solid has never been made) and O₂ molecules.", "Nearly all the compounds of At from which the hull is built are copies of like elements' compounds, so a missing competing phase is likelier than usual.", "Spin–orbit coupling, left out unless a result names it, is strong in At. In our r²SCAN tests it raised four astatides' formation energies by 0.2 eV per At atom, lowered KAtF₄'s by as much, and narrowed the astatides' gaps by up to 0.9 eV.", "Astatine has no stable isotope, so this crystal is radioactive.", "The gap in r²SCAN is typically 20 to 30% too narrow, by our tests.", "With spin–orbit coupling a gap in r²SCAN is usually too narrow, so it needn't be nearer the real one than the gap without."], "values": {"formation_energy_eV_per_atom": -0.979, "energy_above_hull_meV_per_atom": 0, "band_gap_eV": 1.66, "gap_is_direct": true, "least_direct_gap_eV": 1.66, "density_g_per_cm3": 5.87, "volume_Å3_per_atom": 16.8, "magnetic_order": "none", "formation_energy_with_spin_orbit_eV_per_atom": -0.87, "band_gap_with_spin_orbit_eV": 0.55, "least_direct_gap_with_spin_orbit_eV": 0.55, "dimensions_of_bonding": 3, "is_polar": true, "nearest_neighbours_Å": {"At–O": 1.97, "K–O": 3.01}, "neighbours": {"K": "12 O (3 at 3.01, 6 at 3.10 and 3 at 3.20 Å) [KO₁₂ cuboctahedron]", "At": "6 O (3 at 1.97 and 3 at 2.42 Å)", "O": "2 At at 1.97 and 2.42 Å (173° apart) and 4 K (1 at 3.01, 2 at 3.10 and 1 at 3.20 Å)"}, "lowest_mixture_of_other_formulas": [{"formula": "KAt3O8", "space_group": "P-4", "share_of_atoms": 0.654, "formation_energy_eV_per_atom": -0.596, "structure_is_by_analogy": true}, {"formula": "K5AtO6", "space_group": "C2/m", "share_of_atoms": 0.327, "formation_energy_eV_per_atom": -1.284, "structure_is_by_analogy": true}, {"formula": "KAt", "space_group": "Fm-3m", "share_of_atoms": 0.018, "formation_energy_eV_per_atom": -1.511, "structure_is_by_analogy": true}], "energy_above_that_mixture_meV_per_atom": -141}, "structure": {"cell": {"a": 6.185, "c": 7.608}, "sites": [["K", "3a", 0, 0, 0], ["At", "3a", 0, 0, 0.4951], ["O", "9b", 0.1563, 0.8437, 0.3591]], "relaxed_in": "r²SCAN", "before_relaxation": {"source": "a guess, made by putting other elements into another crystal's structure, with its cell estimated from like compounds, by learned potentials and a fit to DFT's volumes", "space_group": "R3m", "cell": {"a": 6.097, "c": 7.771}, "sites": [["K", "3a", 0, 0, 0], ["At", "3a", 0, 0, 0.4999], ["O", "9b", 0.1637, 0.8363, 0.3723]]}}, "notes_on_the_results": {"notes": ["Through its 6 O, At shares corners with 6 At (At–O–At 173°). That count leaves out K.", "Another structure of this formula, one built by analogy with a form of KIO₃, in space group P1, lies 2 meV per atom below the crystal, which counts as a tie, and has nearly the same volume.", "The relaxed crystal is itself among the listed phases, one built by analogy with a form of KIO₃.", "No moments survive from a start with parallel spins.", "The band gap is direct, at the zone-boundary point k = (0, 0, 1.5). Here k is in the reciprocal axes of the conventional cell."]}, "run_times": {"relaxation_and_ground_state": ["The learned potential PET-MAD, first guess at the structure, which DFT may not use (5 atoms): 10 s on 4 vCPUs (AMD EPYC).", "Our DFT code, r²SCAN single point, 3 runs (5 atoms): from 3 s (80 k-points) to 12 s (108 k-points, spin-polarised) on 4 vCPUs (Intel Xeon), summing to 24 s.", "Our DFT code, r²SCAN relaxation (5 atoms, 108 k-points, 13 steps): 32 s on 4 vCPUs (Intel Xeon).", "Our DFT code, r²SCAN single point with band energies, 2 runs (5 atoms, 108 k-points): 4 s (bands at 3 k-points) and 13 s (bands at 101 k-points) on 4 vCPUs (Intel Xeon).", "Our DFT code, r²SCAN+SOC single point with band energies (5 atoms, 80 k-points, bands at 9 k-points): 15 s on 4 vCPUs (Intel Xeon).", "Our DFT code, r²SCAN+SOC single point with band energies (5 atoms, 80 k-points, with a search for the band edges over many further k-points): 11 s on 16 vCPUs (AMD EPYC).", "Together these used 9.5 vCPU-minutes."]}}